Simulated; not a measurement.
{"formula": "K3LuB24", "space_group": "Amm2", "property": "orbital make-up of the electronic states", "method": {"name": "r²SCAN, with Löwdin's projections of the states", "program": "our DFT code", "known_error": "In our tests on 61 crystals, our DFT code and VASP agreed within 0.05 eV on a centre and 1 point on a share nine times in ten, but another choice of orbitals often changes a share by 10 to 60% of itself, and typically moves a centre by 0.1 eV, or by 0.3 for an early metal's d and 0.7 for a metal's p."}, "notes": ["Our DFT code projects the states on free atoms' orbitals, made orthogonal by Löwdin's method, and our own script averages over energy, so counts and shares are approximate.", "A shell's centre is the mean energy of the middle 80% of its filled states, over all its element's atoms, and its marks are the means around their 10% and 90% points. Its count includes its share of the bonds, so a formally empty shell has one too.", "Energies are from the Fermi level, and states are counted down to −12 eV, or −17 for K 3p, Lu 5d and B 2p. A shell may have gaps between its marks, so its centre is a mean and needn't be a level. Weight in a distant band can pull a mark far out, and the centre too.", "Densities of states are of both spins, and are converged to about 5%, except beside narrow peaks and in dips. Those at the Fermi level are averaged over about 0.1 eV, so beside a steep edge they take in its tail.", "The empty d shell of K isn't projected on, though those of Ca, Sr and Ba are. So the other atoms' figures take in part of that weight, and can read up to about a fifth higher than they would beside one of those three.", "The rest of the states lies in shells that aren't named, such as most elements' outer s, or in no orbital, as between the atoms. Most metals' empty p shells aren't projected on, so their neighbours' counts and shares take in part of that weight.", "The d shell of Lu is wide enough to take in part of the neighbours' states, so its weight in the filled states and at the Fermi level can be too high.", "r²SCAN puts Lu's filled 4f levels too high, so their centre is too shallow.", "These states are calculated without spin–orbit coupling, which would split Lu 4f."], "structure": {"cell": {"a": 16.719, "b": 5.88, "c": 5.946}, "sites": [["K", "2a", 0, 0, 0], ["K", "4c", 0.2498, 0, 0.0005], ["Lu", "2b", 0.5, 0, 0.9226], ["B", "4c", 0.05, 0, 0.5], ["B", "4c", 0.2011, 0, 0.5], ["B", "4c", 0.3029, 0, 0.5002], ["B", "4c", 0.4512, 0, 0.4969], ["B", "8f", 0.126, 0.1509, 0.3499], ["B", "8f", 0.126, 0.1509, 0.6501], ["B", "8f", 0.379, 0.1498, 0.3513], ["B", "8f", 0.3784, 0.1501, 0.6473]], "relaxed_in": "r²SCAN", "starting_structure": "a guess, made by putting other elements into another crystal's structure, and relaxing or resizing it with learned potentials"}, "values": {"filled_shells": {"K 3p": {"electrons_per_atom": 6.0, "centre_eV": -12.63, "lower_mark_eV": -12.9, "upper_mark_eV": -11.5}, "Lu 5d": {"electrons_per_atom": 1.5, "centre_eV": -4.53, "lower_mark_eV": -9.8, "upper_mark_eV": -1.5}, "Lu 4f": {"electrons_per_atom": 14.0, "centre_eV": -6.05, "lower_mark_eV": -6.1, "upper_mark_eV": -6.0}, "B 2p": {"electrons_per_atom": 2.4, "centre_eV": -3.86, "lower_mark_eV": -10.4, "upper_mark_eV": -0.8}}, "states_at_the_fermi_level_per_eV_per_atom": 0.09, "mean_states_per_eV_per_atom_in_ranges_from_the_fermi_level": {"−1.5 to 0 eV": 0.34, "−0.3 to 0 eV": 0.15, "0 to 0.3 eV": 0.075, "0 to 1.5 eV": 0.069}, "shares_at_the_fermi_level_percent": {"B 2p": 96, "Lu 5d": 1, "the rest": 3}, "states_at_the_fermi_level_per_eV_per_atom_of_its_element": {"Lu 5d": 0.025, "Lu 4f": 0.0, "B 2p": 0.1}}, "ground_state": {"method": "r²SCAN", "program": "our DFT code", "energy_above_hull_meV_per_atom": 0, "magnetic_order": "none"}, "notes_on_the_results": {"notes": ["Within 1.5 eV of the Fermi level the density of states, per eV and atom and averaged over about 0.1 eV, is highest (0.48) at −1.35 eV. Within 1.5 eV of the Fermi level it is lowest (0.042) at the upper end of that range."]}, "run_times": {"this_property": ["Our DFT code, r²SCAN single point with density of states (28 atoms, 243 k-points, 1,024-point k-mesh for the density of states): 88 s on 16 vCPUs (Intel Xeon)."]}}